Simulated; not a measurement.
{"formula": "La4SiAs2", "space_group": "I-42d", "property": "orbital make-up of the electronic states", "method": {"name": "r²SCAN+rVV10, with Löwdin's projections of the states", "program": "our DFT code", "known_error": "In our tests on 61 crystals, our DFT code and VASP agreed within 0.05 eV on a centre and 1 point on a share nine times in ten, but another choice of orbitals often changes a share by 10 to 60% of itself, and typically moves a centre by 0.1 eV, or by 0.3 for an early metal's d and 0.7 for a metal's p."}, "notes": ["Our DFT code projects the states on free atoms' orbitals, made orthogonal by Löwdin's method, and our own script averages over energy, so counts and shares are approximate.", "A shell's centre is the mean energy of the middle 80% of its filled states, over all its element's atoms, and its marks are the means around their 10% and 90% points. Its count includes its share of the bonds, so a formally empty shell has one too.", "Energies are from the Fermi level, and states are counted down to −12 eV, or −17 for La 5d, Si 3p, As 4s and As 4p. A shell may have gaps between its marks, so its centre is a mean and needn't be a level. Weight in a distant band can pull a mark far out, and the centre too.", "Densities of states are of both spins, and are converged to about 5%, except beside narrow peaks and in dips. Those at the Fermi level are averaged over about 0.1 eV, so beside a steep edge they take in its tail.", "The rest of the states lies in shells that aren't named, such as most elements' outer s, or in no orbital, as between the atoms. Most metals' empty p shells aren't projected on, so their neighbours' counts and shares take in part of that weight.", "The d shell of La is wide enough to take in part of the neighbours' states, so its weight in the filled states and at the Fermi level can be too high.", "The f shell of La is empty in the free atom, so its count is mixed in from other states, and its weight in the filled states and at the Fermi level depends much on the projection."], "values": {"filled_shells": {"La 5d": {"electrons_per_atom": 2.1, "centre_eV": null, "lower_mark_eV": null, "upper_mark_eV": -0.1}, "La 4f": {"electrons_per_atom": 0.2, "centre_eV": -1.75, "lower_mark_eV": -4.4, "upper_mark_eV": -0.1}, "Si 3p": {"electrons_per_atom": 2.9, "centre_eV": -1.59, "lower_mark_eV": -2.8, "upper_mark_eV": -1.2}, "As 4s": {"electrons_per_atom": 1.5, "centre_eV": -10.58, "lower_mark_eV": -10.8, "upper_mark_eV": -10.3}, "As 4p": {"electrons_per_atom": 3.7, "centre_eV": -2.72, "lower_mark_eV": -3.6, "upper_mark_eV": -1.7}}, "states_at_the_fermi_level_per_eV_per_atom": 1.03, "mean_states_per_eV_per_atom_in_ranges_from_the_fermi_level": {"−1.5 to 0 eV": 0.51, "−0.3 to 0 eV": 0.9, "0 to 0.3 eV": 1.02, "0 to 1.5 eV": 0.94}, "shares_at_the_fermi_level_percent": {"La 5d": 80, "La 4f": 7, "As 4p": 4, "Si 3p": 3, "the rest": 5}, "states_at_the_fermi_level_per_eV_per_atom_of_its_element": {"La 5d": 1.44, "La 4f": 0.13, "Si 3p": 0.22, "As 4s": 0.01, "As 4p": 0.14}}, "structure": {"cell": {"a": 9.215, "c": 9.225}, "sites": [["La", "16e", 0.0662, 0.1828, 0.3056], ["Si", "4a", 0, 0, 0], ["As", "8d", 0.3753, 0.25, 0.125]], "relaxed_in": "r²SCAN+rVV10", "starting_structure": "a guess, made by putting other elements into another crystal's structure, and relaxing or resizing it with learned potentials"}, "ground_state": {"method": "r²SCAN+rVV10", "program": "our DFT code", "energy_above_hull_meV_per_atom": 13, "magnetic_order": "none"}, "notes_on_the_results": {"notes": ["Part of La 5d lies far down, among the s bands, which pull its lower mark down to −6.7 eV, and can pull its centre too, which comes out at −2.20 eV, so neither is given as a value.", "Within 1.5 eV of the Fermi level the density of states, per eV and atom and averaged over about 0.1 eV, is highest (1.56) at the upper end of that range. Within 1.5 eV of the Fermi level it is lowest (0.001) at −0.70 eV."]}, "run_times": {"this_property": ["Our DFT code, r²SCAN+rVV10 single point with density of states (14 atoms, 6×6×6 k-mesh, 10×10×10 k-mesh for the density of states): 68 s on 16 vCPUs (AMD EPYC)."]}}